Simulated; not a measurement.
{"material": "amorphous Ge₂₂Si₁₀S₆₈", "family": "chalcogenide glasses", "design": {"Ge": 22, "As": 0, "Sb": 0, "Si": 10, "Ga": 0, "chalcogens": {"S": 100}}, "nominal_atomic_percent": {"Ge": 22, "Si": 10, "S": 68.0}, "method": "One small cell of this glass, which a learned potential quenched from the melt. r²SCAN-D3 in the DFT code relaxed the atoms without spin, in a cell whose volume the potential had set, and HSE06 was run on the result. A gap lies between a cell's highest filled and lowest empty levels at Γ. The gap without tail states leaves about four orbitals per hundred atoms out of each band. The formation energy is from the elements' crystals, with no correction. The quench is many orders of magnitude faster than any real melt's, and the glass has no hydrogen or pores, so a deposited film may be denser or lighter. This composition may crystallise or unmix when it is really melted. In tests r²SCAN-D3 lowered the potential's resting cells by 20 to 75 meV/atom, so the potential's structures are approximate.", "check_against_measurements": "None of these values has been checked against measurements.", "atoms_in_the_cell": {"Ge": 17, "S": 54, "Si": 8}, "shows_crystalline_order": false, "formation_energy_ev_per_atom": -0.354, "r2scan_gap_ev": 1.321, "r2scan_gap_without_tail_states_ev": 2.255, "hse06_gap_ev": 1.88, "hse06_gap_without_tail_states_ev": 2.959, "relaxation": {"converged": true, "steps": 19, "energy_change_ev": -1.399, "largest_force_left_ev_per_angstrom": 0.035}, "structure_from_the_learned_potential": {"cubic_cell_side_angstrom": 13.57, "positions_angstrom": {"Ge": [[10.039, 12.047, 9.404], [7.014, 7.551, 3.372], [13.461, 5.467, 3.321], [7.82, 6.215, 12.253], [11.414, 3.139, 4.387], [11.101, 6.408, 11.507], [4.443, 9.203, 10.668], [3.39, 7.196, 8.078], [4.761, 10.485, 4.743], [2.955, 1.639, 4.252], [7.065, 3.65, 11.442], [5.135, 5.091, 0.275], [1.953, 12.969, 0.425], [11.859, 3.546, 11.625], [4.022, 3.794, 2.607], [11.662, 0.441, 10.876], [0.738, 7.309, 6.516]], "S": [[12.384, 7.907, 10.41], [2.045, 5.588, 7.387], [7.277, 0.367, 7.332], [7.644, 1.747, 10.442], [3.544, 11.117, 9.907], [2.365, 12.015, 2.412], [5.321, 2.887, 7.827], [5.531, 6.697, 7.57], [10.718, 10.688, 7.757], [7.146, 5.51, 10.235], [7.171, 9.706, 2.357], [7.961, 7.846, 5.483], [4.827, 8.011, 4.345], [5.016, 3.472, 12.288], [10.644, 0.575, 8.887], [0.262, 2.954, 10.699], [0.124, 10.298, 4.612], [1.58, 7.087, 4.105], [3.314, 7.314, 10.316], [12.195, 5.229, 13.067], [2.379, 8.898, 7.104], [3.048, 5.098, 1.098], [6.931, 10.963, 3.884], [0.282, 0.894, 10.693], [6.619, 8.886, 10.138], [4.136, 0.326, 5.669], [7.514, 10.469, 11.074], [9.954, 8.877, 8.381], [1.086, 11.545, 12.521], [8.457, 4.24, 13.086], [12.508, 12.537, 2.152], [10.828, 1.763, 12.456], [0.316, 9.296, 1.555], [4.15, 9.716, 12.826], [6.023, 7.058, 13.303], [11.936, 7.23, 3.652], [6.113, 4.411, 2.181], [7.791, 11.882, 9.625], [3.865, 13.226, 12.886], [13.118, 4.22, 5.283], [3.906, 1.59, 2.243], [8.648, 3.62, 7.653], [11.922, 2.394, 2.327], [10.391, 1.509, 5.55], [0.937, 1.346, 0.695], [6.897, 2.404, 4.656], [3.235, 3.832, 4.68], [11.219, 11.859, 11.301], [0.829, 0.891, 4.415], [9.602, 4.466, 4.384], [10.585, 4.683, 10.171], [11.589, 7.673, 8.534], [5.591, 10.087, 6.878], [9.446, 7.704, 12.277]], "Si": [[6.005, 8.181, 6.136], [5.817, 1.497, 6.273], [7.257, 2.188, 8.41], [13.451, 0.891, 2.482], [0.05, 8.472, 3.499], [0.451, 11.109, 2.672], [8.775, 2.93, 5.611], [3.162, 11.41, 11.995]]}}, "structure_relaxed_by_dft": {"cubic_cell_side_angstrom": 13.57, "positions_angstrom": {"Ge": [[9.894, 11.913, 9.545], [6.592, 7.172, 3.408], [12.776, 5.863, 3.455], [8.207, 6.185, 12.188], [11.349, 3.128, 4.39], [11.482, 6.252, 11.155], [4.445, 9.204, 10.797], [3.302, 7.127, 8.213], [5.134, 10.336, 4.553], [3.012, 1.974, 4.171], [7.105, 3.689, 11.521], [5.41, 5.439, 0.378], [2.007, 13.06, 0.457], [12.11, 3.379, 11.207], [4.131, 4.315, 2.79], [11.82, 0.145, 10.744], [0.69, 7.302, 6.704]], "S": [[12.503, 7.802, 9.891], [1.901, 5.531, 7.714], [7.052, 0.321, 7.404], [7.267, 1.786, 10.441], [3.595, 11.136, 10.015], [2.425, 12.066, 2.414], [5.156, 2.934, 7.723], [5.427, 6.536, 7.701], [10.105, 10.632, 7.733], [7.293, 5.5, 10.273], [7.176, 8.911, 2.104], [7.699, 6.984, 5.311], [4.638, 7.794, 4.393], [5.154, 3.666, 12.66], [10.598, 0.35, 8.879], [13.56, 2.526, 9.706], [0.39, 10.546, 4.831], [1.192, 7.106, 4.116], [3.284, 7.362, 10.453], [12.692, 5.051, 12.602], [2.503, 8.815, 7.094], [3.393, 5.79, 1.282], [7.371, 10.125, 3.724], [0.409, 0.649, 10.456], [6.616, 8.948, 10.22], [4.003, 0.464, 5.499], [7.497, 10.37, 11.416], [9.563, 8.764, 8.446], [1.123, 11.594, 12.598], [8.636, 4.182, 13.084], [12.505, 12.74, 2.43], [11.155, 1.675, 12.252], [13.568, 9.513, 1.779], [4.142, 9.709, 12.943], [6.489, 7.214, 13.257], [11.573, 7.833, 4.232], [6.37, 4.947, 2.483], [7.767, 12.057, 10.297], [3.934, 13.264, 12.941], [12.828, 4.383, 5.373], [4.051, 2.173, 2.2], [8.551, 3.559, 7.541], [11.911, 2.539, 2.276], [10.338, 1.428, 5.445], [0.974, 1.443, 0.672], [6.852, 2.255, 4.594], [3.234, 4.164, 4.78], [11.291, 11.619, 11.282], [0.94, 1.191, 4.34], [9.45, 4.326, 4.187], [10.795, 4.595, 9.864], [11.227, 7.612, 8.263], [5.966, 9.891, 6.735], [9.89, 7.562, 12.113]], "Si": [[5.936, 7.879, 6.189], [5.703, 1.508, 6.229], [7.077, 2.25, 8.359], [13.447, 1.088, 2.464], [13.39, 8.741, 3.789], [0.469, 11.289, 2.837], [8.717, 2.832, 5.511], [3.209, 11.432, 12.079]]}}, "run_times": ["a learned potential's quench at 0.5 K/ps in LAMMPS, 4 melts to a run, 4 runs (400 atoms): 4,484 to 4,574 s each on 4 vCPUs (Intel Xeon).", "a learned potential's quench of 6 small cells in LAMMPS (81 atoms): 156 s on 4 vCPUs (Intel Xeon).", "r²SCAN-D3 relaxation, 6 runs (79 to 81 atoms): 50 to 421 s each on 16 vCPUs (AMD EPYC, Intel Xeon).", "r²SCAN-D3 single point, 6 runs (79 to 81 atoms): 6 to 12 s each on 16 vCPUs (AMD EPYC, Intel Xeon).", "HSE06 single point, 6 runs (79 to 81 atoms): 27 to 36 s each on 16 vCPUs (AMD EPYC)."]}